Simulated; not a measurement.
{"series": "Adsorption of the disubstituted silanes, SiH2X2, on Si(111), with one H on each top Si atom", "what_changes": "the group X", "about": "These values are gathered from the members' own records, and the series may have further members that aren't given here. A pair of members is compared in the methods that have both. The methods disagree on it if two put it in opposite orders, each by more than any stated margin, and it's otherwise too close to tell if one is within that margin. Signs are counted likewise. A percentage is null where the mean size is within the margin. Agreement between methods doesn't show that they're right.", "quantities": [{"quantity": "adsorption energy, in eV", "methods_and_checks": ["Plane-wave PAW DFT, with one adsorbate in a periodic slab's cell. A learned potential proposed the poses, r²SCAN+rVV10 relaxed the best, and the other functionals took its lowest structure, which they relaxed again on metals and left as it was elsewhere, so another form may be lower in them. Each value is for the lowest structure found in which the adsorbate stays whole, counted from the clean slab and the free adsorbate, and is negative for binding. A member that reacted in every start, or in effect in its lowest structure, is missing. Reactions weren't searched for and no barrier was calculated, so a member with no remark on a lower product may be only metastable too. Members can also differ in their cell, as each one's coverage shows, and unlike surfaces in their slab's thickness and in how fully they're ended."], "members": [{"member": "SiH2I2", "note": "0.9 per nm²; no bond to the surface; its class is unchecked against measurements", "r²SCAN+rVV10": -0.3, "rev-vdW-DF2": -0.33, "RPBE-D3": -0.35, "HSE06-D3": -0.54, "ωB97M-V": -0.41}, {"member": "SiH2(NMe2)2", "note": "0.9 per nm²; no bond to the surface; its class is unchecked against measurements", "r²SCAN+rVV10": -0.39, "rev-vdW-DF2": -0.4, "RPBE-D3": -0.41, "HSE06-D3": -0.51, "ωB97M-V": -0.5}, {"member": "SiH2(NEt2)2", "note": "0.7 per nm²; no bond to the surface; its class is unchecked against measurements", "r²SCAN+rVV10": -0.52, "rev-vdW-DF2": -0.55, "RPBE-D3": -0.54, "HSE06-D3": -0.69, "ωB97M-V": -0.67}, {"member": "SiH2(NHtBu)2", "note": "0.7 per nm²; no bond to the surface; its class is unchecked against measurements", "r²SCAN+rVV10": -0.44, "rev-vdW-DF2": -0.46, "RPBE-D3": -0.43, "HSE06-D3": -0.63, "ωB97M-V": -0.6}], "agreement": {"margin": 0.05, "all methods": {"on_each_member's_sign": {"agree": 4, "disagree": 0}, "on_each_pair's_order": {"agree": 4, "disagree": 0, "too_close_to_tell": 2}}, "rev-vdW-DF2 against r²SCAN+rVV10": {"on_each_member's_sign": {"agree": 4, "disagree": 0}, "on_each_pair's_order": {"agree": 5, "disagree": 0, "too_close_to_tell": 1}, "mean_difference": -0.0225, "mean_absolute_difference_as_percent_of_the_mean_size": 5.5, "mean_absolute_difference_in_changes_between_members_as_percent_of_their_mean_size": 9.9}, "RPBE-D3 against r²SCAN+rVV10": {"on_each_member's_sign": {"agree": 4, "disagree": 0}, "on_each_pair's_order": {"agree": 5, "disagree": 0, "too_close_to_tell": 1}, "mean_difference": -0.02, "mean_absolute_difference_as_percent_of_the_mean_size": 6.1, "mean_absolute_difference_in_changes_between_members_as_percent_of_their_mean_size": 25.4}, "HSE06-D3 against r²SCAN+rVV10": {"on_each_member's_sign": {"agree": 4, "disagree": 0}, "on_each_pair's_order": {"agree": 4, "disagree": 0, "too_close_to_tell": 2}, "mean_difference": -0.18, "mean_absolute_difference_as_percent_of_the_mean_size": 43.6, "mean_absolute_difference_in_changes_between_members_as_percent_of_their_mean_size": 53.5}, "ωB97M-V against r²SCAN+rVV10": {"on_each_member's_sign": {"agree": 4, "disagree": 0}, "on_each_pair's_order": {"agree": 5, "disagree": 0, "too_close_to_tell": 1}, "mean_difference": -0.133, "mean_absolute_difference_as_percent_of_the_mean_size": 32.1, "mean_absolute_difference_in_changes_between_members_as_percent_of_their_mean_size": 26.8}}}]}